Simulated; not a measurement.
{"property": "binding of a point defect to a dislocation", "host": "Au", "host_structure": "fcc", "dislocation": "1/2⟨110⟩ edge dislocation", "burgers_vector": "1/2⟨110⟩, 2.89 Å long", "line": "⟨112⟩", "glide_plane": "{111}", "defect": "interstitial He", "series": ["Interstitials at the 1/2⟨110⟩ edge dislocation in Au, by defect", "Interstitial He at the dislocations of Au, by dislocation", "Interstitial He at the 1/2⟨110⟩ edge dislocation in fcc elements, by host"], "definition": "The defect's energy in the perfect crystal less that at its best place found at the core, each over the same cell without it, so that a positive value means attraction. The defect is defined by the atoms added and removed, and may take any shape.", "cell": "A periodic cell of 744 atoms, 10.0 Å long along the line, has two straight dislocations of opposite sign. Each lies 26 Å from the nearest other, and the cell was strained to cancel its mean normal stresses across the line, which leaves shear stresses of up to 0.5 GPa. Like dislocations repeat every 45 Å on a glide plane, which makes a split or spread core narrower than a lone one. One dislocation takes the defect.", "method": "Plane-wave PAW DFT in our DFT code, at 0 K, with no vibrations or spin–orbit coupling. Every run has a cutoff of 330 eV (the middle of its fade, and below the program's default for many elements), with our DFT code's larger frozen core for Au, and Gaussian smearing of 0.25 eV. PBEsol relaxed the structures, at its own lattice. The values in r²SCAN and RPBE are single points on those, scaled to each one's own volume. Each supercell's energy follows our DFT code's search for lower electronic states, magnetic ones included. The reference is a perfect supercell of 288 atoms with the same length along the line. Forces are under 0.02 eV/Å, with the atoms over 12 Å across the line from the defect held, on a 1×1×2 k-mesh that is shifted by a quarter step. Half-shifted meshes of 2×2×6 and 3×3×6 in the two cells, run from the same moments with no new search, change PBEsol's binding by +0.02 eV, which is added to each method's value. They also decide between places within 0.08 eV.", "search": "At the core the learned potential PET-MAD made 72 relaxations, from unlike hollows and other places and from random leaps. DFT relaxed 4 structures: the lowest of those. The perfect crystal was searched likewise, with 4 in DFT.", "known_errors": "This kind of calculation narrowly missed its check against measurements. r²SCAN gave 9 of 13 bindings within a factor of 1.5 (median error 18%), while H in Al, N in Fe, O in Ta and Ag in Al were 36 to 70% too weak. Differences between like cases had 13 of 16 signs right, but a median error of 53%, where 50% was allowed. That covers only the hosts Al, Fe, Ni, Cu, Ag, Ta and W. In a test with embedded-atom potentials, this cell bound a vacancy 16% more strongly in Al and 26% more strongly in Cu than a cell over twice as wide. In 5 DFT repeats, a line at least half as long again changed the binding by 0.015 eV (3%) on average. In 11 random cases, a search twice as wide and from another seed changed none by over 0.03 eV (3%). On nine bindings in Al, Cu, Mo and W, eight of them in smaller cells, r²SCAN in VASP differed by 0.012 eV (2%) on average, and by at most 0.035 eV (9%). On 27 in Al, Nb and Ta it differed by 0.029 eV (4%) on average, and most for Fe, whose moments differed too: by 0.12 eV (14%) in Ta, and by 0.23 eV in Nb, where our DFT code found no binding. In 58 tests of r²SCAN, PBEsol and RPBE on small cells, these settings gave forces within 0.5% of those at 600 eV with the default cores.", "binding_energy_eV": {"PBEsol": 1.24, "r²SCAN": 1.21, "RPBE": 1.19}, "agreement": "All find attraction. They span 0.05 eV, or 4% of their mean size.", "structures_in_PBEsol": {"about": "Of the main states. Atoms are given in Å from the guest, with z along the line, and at the core y normal to {111}. The crystal's nearest neighbours are 2.89 Å apart. An interstitial's clean site is the six nearest atoms of the clean cell. A Löwdin charge depends on its basis, and suits only a comparison of the two places.", "clean_core": {"atoms_unlike_the_crystal's_by_common_neighbour_analysis_in_5.00_ang_of_line": {"hcp": 10, "other": 9}}, "at_the_core": {"ang_from_the_core's_middle": 4.3, "side": "away from the extra half-plane (stretched)", "clean_site's_Voronoi_volume_percent_over_the_crystal's": 3.4, "nearest_atoms": "6 Au at 2.23–2.76 Å", "host_atoms_that_moved_over_0.3_bonds": 1, "Lowdin_charge_e": 0.03, "moment_added_to_the_cell_muB": 0.0, "atoms": ["He 0.00 0.00 0.00", "Au -1.29 -0.03 -1.83", "Au 1.37 0.00 1.81", "Au 1.09 2.33 -0.49", "Au -2.48 0.09 1.01", "Au 1.31 -2.37 -0.03", "Au -1.47 -2.33 0.02", "Au 2.62 0.03 -0.99", "Au -0.53 2.23 1.85", "Au -2.09 2.35 -0.61", "Au -0.07 -2.38 2.46", "Au -0.08 -2.41 -2.49", "Au -0.87 0.04 3.52", "Au 1.02 0.01 -3.49", "Au -0.55 2.31 -3.07", "Au 2.63 2.36 2.11", "Au -4.01 0.16 -1.46"]}, "in_the_perfect_crystal": {"nearest_atoms": "6 Au at 2.12–2.54 Å", "host_atoms_that_moved_over_0.3_bonds": 0, "Lowdin_charge_e": 0.04, "moment_added_to_the_cell_muB": 0.0, "atoms": ["He 0.00 0.00 0.00", "Au 1.40 -1.36 0.82", "Au -0.48 1.55 1.60", "Au 1.16 1.54 -1.22", "Au -0.46 -1.08 -2.05", "Au -2.01 -1.08 0.63", "Au -1.86 1.36 -1.07", "Au 2.40 1.29 1.38", "Au 2.42 -0.99 -1.82", "Au -0.38 -0.98 3.01", "Au -0.39 -3.30 -0.21", "Au -0.39 3.71 -0.23", "Au -0.40 1.35 -3.56", "Au -3.29 1.35 1.43", "Au -3.30 -1.01 -1.89", "Au 4.08 -1.00 0.62", "Au 2.57 -1.00 3.23", "Au 1.06 1.35 3.94", "Au 3.96 1.34 -1.05"]}}, "run_times": ["PBEsol relaxation of the host alone in the dipole's cell, with a search for lower electronic states, in our DFT code (744 atoms): 308 s on one H100.", "a search of a defect's sites and shapes, with the learned potential PET-MAD, 2 runs (288 to 744 atoms): 449 to 678 s each on 16 vCPUs (AMD EPYC).", "PBEsol relaxation of the defect in the dipole's cell, with a search for lower electronic states, in our DFT code, 4 runs (745 atoms): 235 to 299 s each on one H100.", "PBEsol relaxation of the host after the guest has left, in the dipole's cell, with a search for lower electronic states, in our DFT code (744 atoms): 276 s on one H100.", "PBEsol single point of the host alone in the dipole's cell, on a finer mesh, in our DFT code (744 atoms): 249 s on one H100.", "PBEsol single point of the defect in the dipole's cell, on a finer mesh, in our DFT code (745 atoms): 153 s on one H100.", "r²SCAN single point of the defect in the dipole's cell, with a search for lower electronic states, in our DFT code (745 atoms): 325 s on one H100.", "r²SCAN single point of the host alone in the dipole's cell, with a search for lower electronic states, in our DFT code (744 atoms): 338 s on one H100.", "RPBE single point of the defect in the dipole's cell, with a search for lower electronic states, in our DFT code (745 atoms): 208 s on one H100.", "RPBE single point of the host alone in the dipole's cell, with a search for lower electronic states, in our DFT code (744 atoms): 200 s on one H100.", "PBEsol relaxation of the host alone in the perfect supercell, with a search for lower electronic states, in our DFT code (288 atoms): 30 s on one H100.", "PBEsol relaxation of the defect in the perfect supercell, with a search for lower electronic states, in our DFT code, 4 runs (289 atoms): 36 to 44 s each on one H100.", "PBEsol single point of the host alone in the perfect supercell, on a finer mesh, in our DFT code (288 atoms): 30 s on one H100.", "PBEsol single point of the defect in the perfect supercell, on a finer mesh, in our DFT code (289 atoms): 33 s on one H100.", "r²SCAN single point of the defect in the perfect supercell, with a search for lower electronic states, in our DFT code (289 atoms): 42 s on one H100.", "r²SCAN single point of the host alone in the perfect supercell, with a search for lower electronic states, in our DFT code (288 atoms): 42 s on one H100.", "RPBE single point of the defect in the perfect supercell, with a search for lower electronic states, in our DFT code (289 atoms): 29 s on one H100.", "RPBE single point of the host alone in the perfect supercell, with a search for lower electronic states, in our DFT code (288 atoms): 31 s on one H100."]}